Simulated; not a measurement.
{"property": "local vibrational modes of a defect", "host": "silicon", "formula": "Si", "defect": "As on a site of Si paired with an interstitial O", "symbol": "As_Si–O_i", "charge": "+1", "space_group_of_the_host": "Fd-3m", "series": ["Local modes of an interstitial O paired with another defect, in silicon", "Local modes of As_Si–O_i in silicon, by charge", "Local modes of As_Si–O_i(+1) across hosts"], "method": "Every value is calculated by DFT, and not measured, in the plane-wave PAW program VASP 6.6.1, and is in the meta-GGA r²SCAN unless it's under another method's name. The cell has 216 sites, on the lattice of r²SCAN in our DFT code, with one mean-value k-point, a cutoff of 500 eV and the PAW files As_GW, O_GW_new and Si. Its charge has a uniform background, and its forces no correction for that. Each run began with a rough one in PBEsol, from neutral atoms, whose mismatch in charge can set off a BRMIX warning there. The form and spin that it starts from were the lowest at this charge in HSE06, in a search of many sites, shapes and spins in our DFT code, on an earlier build, in which this charge is stable for some Fermi levels. That leaves out states whose carrier spreads into the host's bands. Such a search misses a lower form in about 4% of cases. r²SCAN relaxed that start, and moved the light atom (O#1) by ±0.02 Å along three axes. The other force constants began as the perfect supercell's in r²SCAN, with guessed springs for new bonds. Those that a local mode needs were then calculated, by further moves along it, until at least 95% of it lay along calculated moves. That analysis is by our own code. To compare methods, r²SCAN, the screened hybrid HSE06 and the GGAs PBEsol and RPBE were each set to relax the defect in a cell of 64 sites with one k-point, and to move it there along the highest of those modes, up to three (only the highest of a degenerate set), allowing for a small change in their shape. All keep that one lattice. Each method's own would change its values. There is no dispersion term, spin–orbit coupling, temperature or zero-point expansion of the lattice.", "lab_check": "For modes of heavier atoms, r²SCAN passed a check against 45 measured lines in semiconductors, with none in an oxide. It found no mode for one. Its harmonic values of the rest were 2.0% off on average and 9% at worst, and its changes between defects in one host were 8% off, with the right sign in 269 of the 270 that were over 3%. HSE06 was about 2% off, and PBEsol and RPBE 3 to 4% too low. Over both H and heavier atoms, 45 isotope shifts were 4.6% off. Most of the measured lines were read in abstracts, reviews and tables, and no mode in a gap of the host's bands was among them.", "known_error": "In four defects in silicon, a 2×2×2 k-mesh changed the local modes in this cell by at most 1.3%. But it changed the two of H beside Pt by 6% and 25%, and H beside Ag didn't converge on it, so a defect with a deep level and a soft bond can be much further off. Harder PAW files at 950 eV changed 115 defects' modes by 0.5% on average and 7% at most. Moving every atom changed three defects' by at most 0.2%. A mode near a band's edge can count as local in one cell and not in another, and one can be missed if it's weakly localised, above all in a gap, or if it lies mostly on a displaced neighbour. Under 1,000 cm⁻¹ HSE06's values, which come from its forces, are now and then rough. ", "definitions": "A local mode here lies outside the perfect crystal's phonon bands (over 1% above their top, or in a gap and 2.5% clear of them), and has at least 30% of its kinetic energy on the light atoms and their neighbours. The defect's other atoms may have modes of their own, which are given apart, and only where they were calculated and lie over 2% above the bands. The point group is that of the atoms within about 3 Å of the defect, to 0.05 Å. Modes that it makes degenerate are given as one, at their mean, since the cell's shape and its k-points can split them, and can lower the point group too. Wavenumbers are harmonic unless they're called anharmonic, and are for each element's commonest isotope. Whether a mode shows in infrared absorption or Raman scattering isn't calculated. A light atom's force constants and own wavenumbers are with every other atom held, along its three principal axes, and aren't lines of a spectrum. Its quartiles are those of the wavenumbers among which its kinetic energy along that axis is shared once all atoms move. Inside the host's bands these are rough, since they rest mostly on the perfect crystal's force constants, and are no sharp lines. A small v is a vacancy.", "structure_in_r²SCAN": {"shape": "One O lies between the sites, with 2 Si at 1.60 to 1.63 Å. One As lies on a 4-fold site of Si, with 4 Si at 2.37 to 2.43 Å and 1 O at 2.94 Å. Those two atoms are 2.94 Å apart. Of the host's other atoms, these have drawn apart: Si–Si from 2.36 to 3.18 Å.", "point_group": "Cs", "atoms_Å": {"O#1": "0.000 0.000 0.000", "Si#2": "1.151 -0.802 -0.772", "Si#3": "-0.744 1.005 1.038", "As#4": "-0.424 -2.080 -2.041"}, "largest_force_left_eV/Å": 0.009}, "electrons_in_r²SCAN": {"net_spin_μB": 0, "least_gap_within_one_spin_at_the_k_point_eV": 1.08, "energies_of_other_net_spins_above_it_unrelaxed_with_64_sites_and_one_k_point_eV": {"2 μB": 1.29}}, "top_of_the_host's_phonon_bands_in_r²SCAN": "519 cm⁻¹, from the force constants of a perfect cell of 216 sites.", "local_modes": [{"r²SCAN_wavenumber_cm⁻¹": 1143, "degeneracy": 1, "lies": "120% above the host's phonon bands", "motion": "O#1 moves to and fro between Si#2 and Si#3, lengthening one distance as it shortens the other: an asymmetric stretch.", "shares_of_its_kinetic_energy": {"O#1": 0.8, "Si#2": 0.12, "Si#3": 0.08}, "moves_for_a_longest_of_1": {"O#1": "-0.60 0.56 0.57", "Si#2": "0.21 -0.14 -0.14", "Si#3": "0.11 -0.15 -0.15"}, "changes_of_bonds_with_those_moves": {"O#1–Si#2": 1.28, "O#1–Si#3": -1.22}, "direction_of_O#1's_move": "2° from a ⟨111⟩ direction", "isotopes_in_r²SCAN": [{"change": "¹⁸O in place of ¹⁶O at O#1", "wavenumber_cm⁻¹": 1091, "shift_cm⁻¹": -52.1}], "by_method_with_64_sites_and_one_k_point_cm⁻¹": {"r²SCAN": 1137, "HSE06": 1148, "PBEsol": 1072, "RPBE": 1076}, "methods'_range_as_%_of_their_mean": 6.8}, {"r²SCAN_wavenumber_cm⁻¹": 632, "degeneracy": 1, "lies": "22% above the host's phonon bands", "motion": "It's mostly a motion of other atoms, with under a tenth of its kinetic energy on O#1.", "shares_of_its_kinetic_energy": {"Si#3": 0.47, "Si#2": 0.46, "O#1": 0.04}, "moves_for_a_longest_of_1": {"O#1": "-0.25 -0.19 -0.23", "Si#2": "0.75 -0.47 -0.45", "Si#3": "-0.44 0.62 0.64"}, "changes_of_bonds_with_those_moves": {"O#1–Si#2": 0.96, "O#1–Si#3": 1.15}, "isotopes_in_r²SCAN": [{"change": "¹⁸O in place of ¹⁶O at O#1", "wavenumber_cm⁻¹": 630, "shift_cm⁻¹": -1.5}], "by_method_with_64_sites_and_one_k_point_cm⁻¹": {"r²SCAN": 640, "HSE06": 645, "PBEsol": 618, "RPBE": 616}, "methods'_range_as_%_of_their_mean": 4.5}], "light_atoms_in_r²SCAN": [{"atom": "O#1", "neighbours_Å": {"Si#2": 1.601, "Si#3": 1.625}, "angle_between_them_°": 161, "principal_axes": [{"axis": "-0.60 0.56 0.57", "force_constant_eV/Å²": 62.3, "own_wavenumber_cm⁻¹": 1029, "quartiles_cm⁻¹": [1140, 1140, 1140]}, {"axis": "0.80 0.37 0.47", "force_constant_eV/Å²": 2.5, "own_wavenumber_cm⁻¹": 206, "quartiles_cm⁻¹": [70, 150, 210]}, {"axis": "-0.05 -0.74 0.67", "force_constant_eV/Å²": 1.11, "own_wavenumber_cm⁻¹": 137, "quartiles_cm⁻¹": [40, 40, 180]}]}], "bonds_by_method_with_64_sites_and_one_k_point_Å": {"mean from O#1 to Si#2 and Si#3": {"r²SCAN": 1.614, "HSE06": 1.611, "PBEsol": 1.633, "RPBE": 1.634}}, "host_crystal": {"primitive_cell_Å": ["0.0000 2.7221 -2.7221", "-2.7221 -2.7221 0.0000", "0.0000 2.7221 2.7221"], "supercell_matrices": {"216 sites": [[-3, -6, -3], [-3, 0, 3], [-3, 0, -3]], "64 sites": [[-2, -4, -2], [-2, 0, 2], [-2, 0, -2]]}}, "run_times": ["r²SCAN relaxation, force constants and local modes, in VASP, in the main cell (217 atoms): 4,060 s on 32 vCPUs (AMD EPYC).", "r²SCAN relaxation and displacements, in VASP, in the small cell (65 atoms): 853 s on 16 vCPUs (AMD EPYC).", "HSE06 relaxation and displacements, in VASP, in the small cell (65 atoms): 478 s on 16 vCPUs (Intel Xeon).", "PBEsol relaxation and displacements, in VASP, in the small cell (65 atoms): 153 s on 16 vCPUs (Intel Xeon).", "RPBE relaxation and displacements, in VASP, in the small cell (65 atoms): 188 s on 16 vCPUs (AMD EPYC).", "r²SCAN single point at another spin, in VASP, in the small cell (65 atoms): 57 s on 16 vCPUs (AMD EPYC)."]}